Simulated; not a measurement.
{"what": "One Cl atom of 25 eV hits a rearranged form of amorphous Si₃N₄ with F and NH, along the normal, as an ion from a plasma would", "aimed_at": "point 1 of an evenly scattered sequence", "series": "Other records change one of the energy, the projectile, the angle, the aim and the surface.", "method": "Born–Oppenheimer dynamics on r²SCAN forces from plane-wave PAW DFT in VASP, at a cutoff of 400 eV, with the PAW files Si_GW, N_GW_new, H_GW, F_GW_new and Cl_h, the Γ point, Gaussian smearing of 0.08 eV and no dipole correction. Our script moved the atoms by velocity Verlet, with a varying time step. The slab was relaxed in r²SCAN, to forces of 0.02 eV/Å, and starts at rest, with no thermal or zero-point motion. The Cl arrives as a neutral atom with 25 eV far from the surface, and stands for an ion that has been neutralised on its way in. It starts spin-polarised, and the total spin is free to change. The atoms at the slab's back are on weak springs, with friction and a mass of at least 16 daltons, so that they take up the shock as a deep solid would. Atoms over 6.1 Å to the side of the first contact have a weaker friction, which takes up what would have spread sideways, unless the projectile has touched them or they're off their sites. Spin-polarised states are tried as atoms come loose. They're also tried every 70 steps while a bond is broken. From 176 fs on, up to 32 more trials come every four steps while a recoil of B, C, N, O, S, Se, Mo or W that has been torn from its bonds has no moment, or has come back with a high spin (when a lower one is tried), and up to 20 of them every ten steps while a bond is broken and there's no spin. A torn recoil counts as loose. If a trial's state is lower, and the atom or group that gains the moment is loose, that gets the difference back as motion, having been pulled back by too high a state. Otherwise the difference is lost. Whatever comes clear of the slab is taken out of the cell, and its energy is corrected for the rest of its way by calculating it and the slab apart. The run ends 60 fs after the last atom had 1 eV or was on its way out, or at a limit of time or steps. It goes on for up to 510 fs after the hardest collision while a halogen, or a projectile heavier than He, is driven in and most of the energy is potential, since it may then rebound. If a bond has changed, an atom other than H is over 2 Å from its place, or the slab has gained or lost an atom, it's then relaxed with its back held, which is a sudden quench.", "surface": "The slab was cut from a glass that learned NEP potentials quenched from the melt, and that r²SCAN+rVV10 relaxed to zero stress. Its lower part is held, and the cut bonds there are capped with H. The learned PET-MAD-S 1.6 annealed both the glass and the slab's top, and r²SCAN+rVV10 then chose among several forms. This is one patch of 1.2 nm² of one glass, whose sites differ from each other and from other patches'. Its top has tetrahedra that share an edge, which may be unusually reactive. All that, and any count in its name, describes the surface as it was first made. A further search with nothing added, on learned potentials and then in DFT, found a rearranged form, which is the start here. Its energy against the first, in eV a cell, is -0.44 in r²SCAN+rVV10, -0.82 in RPBE and -0.46 in rev-vdW-DF2. Back bonds broken: 2 Si–N. New ones: 2 Si–N. Pairs of tetrahedra that share an edge, which may be unusually reactive: 6, against 5 at first. A real surface needn't have this form. For this impact it was repeated sideways, to 2 times the area. The cell is Si₆₂N₈₂F₁₀H₃₆, over 233 Å², and 8.8 Å thick. Here only 54 atoms count as its back, and the rest are free.", "known_errors": "This is one trajectory, and no yield or mean. The first collision changes smoothly with the aim and the energy, but what leaves and what damage stays can change wholly with a shift of a few tenths of an Å, as a real surface's vibrations would bring. The surface is undamaged, where one under a plasma is soon disordered. The electrons stay in their ground state, so an ion's neutralisation energy and any heating of the electrons are left out. Along the part of its path that lies no more than 1 Å outside the slab, Lindhard and Scharff's formula puts the projectile's loss to them at 1.0 eV (4% of its energy), which is only a rough guide for so slow an atom, and ignores the slab's gap, which should lessen it. The usual cells' sizes and frictions were tested with the learned potential NEP89 and a ZBL repulsion, on 780 impacts of Ar at 25 to 75 eV on 13 surfaces, against cells of about 800 to 1,500 atoms, which for the amorphous ones were wider but no deeper. The projectile's fate was the same in 97%, and the energy that it kept differed by a mean 0.4% of the impact's. Where either cell lost an atom off its top, both lost as many in about 70%. The counts of broken bonds differed by 28% of their mean. This sort of impact hasn't been checked against measurements.", "doubts": ["Some of these results are doubtful; see the notes after them."], "depths": "Depths count down from the host's top, which is the highest atom of its own elements in the slab at rest, outside any loose molecule, and are negative above that. Bonds are judged by distance.", "first_atoms_near_the_line_of_flight_in_r²SCAN": [{"atom": "H", "depth_Å": -0.65, "off_the_line_by_Å": 1.77, "bonded_to": "1 N", "its_shortest_bond_Å": 1.01, "Bader_charge_e": 0.51}, {"atom": "N", "depth_Å": 0.0, "off_the_line_by_Å": 1.3, "bonded_to": "2 Si and 1 H", "its_shortest_bond_Å": 1.01, "Bader_charge_e": -2.01}, {"atom": "Si", "depth_Å": 1.37, "off_the_line_by_Å": 0.42, "bonded_to": "4 N", "its_shortest_bond_Å": 1.68, "Bader_charge_e": 3.08}, {"atom": "N", "depth_Å": 0.98, "off_the_line_by_Å": 1.44, "bonded_to": "2 Si and 1 H", "its_shortest_bond_Å": 1.02, "Bader_charge_e": -2.07}], "outcome_in_r²SCAN": "The Cl stays, and once relaxed lies 1.3 Å above the host's top, 2.45 Å from the nearest H. Nothing leaves within 331 fs. Once relaxed, the slab's remaining atoms are within 0.8 Å of their places, and no bond between them is broken or new.", "the_trajectory_in_r²SCAN": {"fs": 331, "steps": 400, "the_projectile's_greatest_depth_Å": 0.32, "its_closest_approaches_Å": {"F": 2.61, "H": 1.67, "N": 1.66, "Si": 1.61}, "greatest_kinetic_energy_of_one_of_the_slab's_atoms_eV": {"Si": {"in_the_trajectory": 4.6, "from_a_head-on_collision_of_two_free_atoms": 24.66}, "N": {"in_the_trajectory": 3.69, "from_a_head-on_collision_of_two_free_atoms": 20.3}, "F": {"in_the_trajectory": 1.08, "from_a_head-on_collision_of_two_free_atoms": 22.72}, "H": {"in_the_trajectory": 0.92, "from_a_head-on_collision_of_two_free_atoms": 2.69}}, "where_the_energy_is_at_the_end_eV": {"the_motion_of_all_that_left": 0.0, "the_motion_of_all_that_stayed": 9.09, "potential_energy": 6.3, "taken_up_by_friction": 9.95, "lost_by_the_total's_error": -0.34}, "some_steps": {"columns": ["fs", "the projectile's depth, Å", "its kinetic energy, eV", "its nearest atom, Å", "the slab's kinetic energy, eV", "the potential energy, eV"], "rows": [[0.8, -3.11, 25.21, "H 3.03", 0.0, -0.21], [6.1, -2.48, 25.38, "H 2.53", 0.01, -0.39], [11.5, -1.85, 25.24, "H 2.14", 0.04, -0.24], [16.9, -1.23, 22.88, "N 1.81", 0.32, 1.84], [23.4, -0.55, 17.02, "N 1.69", 2.5, 5.51], [31.1, 0.05, 6.8, "Si 1.61", 7.86, 10.39], [46.8, 0.32, 1.97, "Si 2.30", 11.06, 11.99], [96.7, -0.02, 0.69, "H 2.09", 7.59, 15.99], [170.0, -0.9, 0.29, "N 2.24", 9.67, 11.96], [250.4, -1.78, 0.24, "N 2.74", 8.32, 10.06], [331.2, -2.29, 0.19, "H 2.69", 8.9, 6.3]]}}, "the_hardest_collision": {"about": "The step with the greatest force on the projectile, before anything had left. Its potential energy counts from the slab at rest and the projectile far away, and is a single point in each method on r²SCAN's structures.", "fs": 31.1, "depth_Å": 0.05, "nearest_atom": "Si", "distance_Å": 1.61, "r²SCAN_force_eV_per_Å": 30.0, "the_projectile's_kinetic_energy_eV": 6.8, "potential_energy_eV": {"r²SCAN": 10.38, "r²SCAN+rVV10": 10.2, "PBEsol": 9.65, "RPBE": 11.01}, "the_methods'_spread": "1.36 eV, which is 5% of the impact's energy"}, "afterwards": {"about": "The slab was relaxed in r²SCAN to forces of 0.07 eV/Å, which can leave a few tenths of an eV of strain. The lasting energy is that of this slab over the untouched slab's and the free projectile's. The other methods' are single points on r²SCAN's structures.", "lasting_energy_eV (negative is downhill)": {"r²SCAN": -0.82, "r²SCAN+rVV10": -0.96, "PBEsol": -1.0, "RPBE": -0.58}, "methods_on_its_sign": "they agree", "net_moment_before_and_after_μB": [0.0, 1.0], "the_projectile's_place": "0.04 1.46 1.28"}, "starting_structure": {"about": "36 atoms at and beneath the first contact, relaxed in r²SCAN. All places are in Cartesian Å, with x and y from the aim, and z from the host's top. The line of flight crosses x = y = 0 at z = 2.67.", "cell": [[-10.136, 10.854, 0.0], [-11.321, -10.854, 0.0], [0.0, 0.0, 22.8]], "r²SCAN_gap_on_these_k-points_eV": 4.48, "atoms": ["H 1.49 -0.95 0.65", "F 1.66 3.99 0.63", "N 1.28 -0.20 0.00", "F 1.65 -3.77 -0.33", "F -3.66 -1.54 -0.37", "H -2.06 2.84 -0.58", "N 3.06 2.09 -0.68", "H -1.74 0.68 -0.75", "Si 2.14 3.57 -0.82", "Si -4.23 2.18 -0.97", "N -1.41 -0.26 -0.98", "H -1.80 -3.53 -0.99", "Si 2.36 0.56 -1.05", "N -2.57 2.37 -1.32", "Si 0.22 -0.36 -1.37", "Si -2.55 -1.38 -1.52", "N -1.79 -2.87 -1.76", "Si 1.78 -4.44 -1.78", "N 0.68 3.47 -1.82", "Si 4.31 1.95 -1.86", "N 3.39 -0.63 -1.93", "N 1.11 0.87 -2.20", "N 0.69 -1.73 -2.31", "N 0.16 -4.61 -2.41", "Si -0.39 -2.98 -2.75", "N 2.69 -3.32 -2.77", "Si -2.07 2.64 -2.95", "Si 2.30 -1.60 -2.96", "N -3.25 -0.99 -3.03", "Si 0.71 2.27 -3.12", "N 3.44 1.85 -3.31", "N -0.81 1.72 -3.71", "Si -3.72 0.37 -4.04", "N -0.60 -2.65 -4.40", "N 2.69 -0.82 -4.55", "Si -1.13 1.01 -5.31"]}, "notes_on_the_results": {"doubts": ["The run reached its limit of steps at 331 fs, while an atom was still fast or loose or might rebound, so more might yet have happened."]}, "run_times": ["r²SCAN relaxation in VASP, 2 runs (190 atoms): 3,212 to 3,741 s each on 32 vCPUs (AMD EPYC, Intel Xeon).", "single points of a free atom or molecule in VASP, in several spin states (r²SCAN) (1 atoms): 28 s on 16 vCPUs (AMD EPYC).", "a leg of a r²SCAN trajectory in VASP, 7 runs (191 atoms): 5,815 to 7,578 s each on 32 vCPUs (AMD EPYC, Intel Xeon).", "single points in VASP (r²SCAN, r²SCAN+rVV10, PBEsol, RPBE), 3 runs (190 to 191 atoms): 456 to 899 s each on 32 vCPUs (AMD EPYC, Intel Xeon).", "single points of a free atom or molecule in VASP, in several spin states (r²SCAN, r²SCAN+rVV10, PBEsol, RPBE) (1 atoms): 68 s on 16 vCPUs (AMD EPYC).", "r²SCAN relaxation in VASP, after an impact (191 atoms): 6,548 s on 32 vCPUs (AMD EPYC).", "r²SCAN single point in VASP, with Bader's charges by critic2 (190 atoms): 361 s on 32 vCPUs (AMD EPYC)."]}